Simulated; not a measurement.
{"property": "binding of a point defect to a dislocation", "host": "Cu", "host_structure": "fcc", "dislocation": "1/2⟨110⟩ 60° dislocation", "burgers_vector": "1/2⟨110⟩, 2.52 Å long", "line": "⟨110⟩", "glide_plane": "{111}", "defect": "Rh in place of Cu", "series": ["Substitutes for Cu, and its vacancy, at the 1/2⟨110⟩ 60° dislocation in Cu, by defect", "Rh in place of Cu at the dislocations of Cu, by dislocation", "Substitutional Rh at the 1/2⟨110⟩ 60° dislocation in fcc elements, by host"], "definition": "The defect's energy in the perfect crystal less that at its best place found at the core, each over the same cell without it, so that a positive value means attraction. The defect is defined by the atoms added and removed, and may take any shape.", "cell": "A periodic cell of 630 atoms, 7.6 Å long along the line, has two straight dislocations of opposite sign. Each lies 22 Å from the nearest other, and the cell was strained to cancel its mean normal stresses across the line, which leaves shear stresses of up to 0.9 GPa. Like dislocations repeat every 38 Å on a glide plane, which makes a split or spread core narrower than a lone one. One dislocation takes the defect.", "method": "Plane-wave PAW DFT in our DFT code, at 0 K, with no vibrations or spin–orbit coupling. Every run has a cutoff of 330 eV (the middle of its fade, and below the program's default for many elements), with our DFT code's larger frozen core for Cu, and Gaussian smearing of 0.25 eV. PBEsol relaxed the structures, at its own lattice. The values in r²SCAN and RPBE are single points on those, scaled to each one's own volume. Each supercell's energy follows our DFT code's search for lower electronic states, magnetic ones included. The reference is a perfect supercell of 243 atoms with the same length along the line. Forces are under 0.02 eV/Å, with the atoms over 10 Å across the line from the defect held, on a 1×1×2 k-mesh that is shifted by a quarter step. Half-shifted meshes of 2×3×8 and 3×3×8 in the two cells, run from the same moments with no new search, change PBEsol's binding by +0.07 eV, which is added to each method's value. They also decide between places within 0.08 eV.", "search": "At the core the learned potential PET-MAD made 42 relaxations, from unlike sites and from random leaps. DFT relaxed 4 structures: the lowest of those and some sites picked for their strain or bonding. The perfect crystal was searched likewise, with 1 in DFT.", "known_errors": "This kind of calculation narrowly missed its check against measurements. r²SCAN gave 9 of 13 bindings within a factor of 1.5 (median error 18%), while H in Al, N in Fe, O in Ta and Ag in Al were 36 to 70% too weak. Differences between like cases had 13 of 16 signs right, but a median error of 53%, where 50% was allowed. That covers only the hosts Al, Fe, Ni, Cu, Ag, Ta and W. In a test with embedded-atom potentials, this cell bound a vacancy 15% more strongly in Al and 26% more strongly in Cu than a cell over twice as wide. In 5 DFT repeats, a line at least half as long again changed the binding by 0.015 eV (3%) on average. In 11 random cases, a search twice as wide and from another seed changed none by over 0.03 eV (3%). On nine bindings in Al, Cu, Mo and W, eight of them in smaller cells, r²SCAN in VASP differed by 0.012 eV (2%) on average, and by at most 0.035 eV (9%). On 27 in Al, Nb and Ta it differed by 0.029 eV (4%) on average, and most for Fe, whose moments differed too: by 0.12 eV (14%) in Ta, and by 0.23 eV in Nb, where our DFT code found no binding. In 58 tests of r²SCAN, PBEsol and RPBE on small cells, these settings gave forces within 0.5% of those at 600 eV with the default cores.", "binding_energy_eV": {"PBEsol": 0.09, "r²SCAN": 0.09, "RPBE": 0.06}, "agreement": "All find attraction. They span 0.03 eV, or 38% of their mean size.", "by_place": {"about": "PBEsol's binding at each unlike place that it relaxed, on the relaxations' mesh, plus the finer meshes' change of the best place's binding. So the other rows can be 0.1 eV off.", "columns": ["x from the core's middle (Å)", "y", "the clean site's volume (% over the crystal's)", "nearest atoms", "binding (eV)"], "rows": [[-3.2, 1.2, 5.9, "13 Cu at 2.49–2.93 Å", 0.09], [-0.9, 1.2, 4.6, "12 Cu at 2.49–2.69 Å", 0.06], [15.7, -0.4, -0.2, "12 Cu at 2.53–2.56 Å", -0.01, "between the dislocations"], [-3.3, -0.8, -2.9, "12 Cu at 2.46–3.06 Å", -0.17]]}, "structures_in_PBEsol": {"about": "Of the main states. Atoms are given in Å from the guest, with z along the line, and at the core y normal to {111}. The crystal's nearest neighbours are 2.52 Å apart. A Löwdin charge depends on its basis, and suits only a comparison of the two places.", "clean_core": {"atoms_unlike_the_crystal's_by_common_neighbour_analysis_in_2.52_ang_of_line": {"hcp": 6, "other": 5}}, "at_the_core": {"ang_from_the_core's_middle": 3.5, "side": "away from the extra half-plane (stretched)", "clean_site's_Voronoi_volume_percent_over_the_crystal's": 5.9, "nearest_atoms": "13 Cu at 2.49–2.93 Å", "ang_off_its_site": 0.02, "host_atoms_that_moved_over_0.3_bonds": 0, "Lowdin_charge_e": -0.4, "moment_added_to_the_cell_muB": 0.0, "atoms": ["Rh 0.00 0.00 0.00", "Cu -0.09 -2.16 1.24", "Cu -0.09 -2.15 -1.32", "Cu -0.80 2.09 -1.19", "Cu -0.02 0.00 -2.54", "Cu -0.02 0.00 2.54", "Cu 1.51 2.07 0.10", "Cu -0.79 2.08 1.35", "Cu 2.35 0.02 -1.25", "Cu 2.34 0.03 1.27", "Cu -2.35 0.10 -1.26", "Cu -2.36 0.10 1.27", "Cu 1.95 -2.07 -0.05", "Cu -2.13 -2.01 -0.03", "Cu 1.48 2.03 -2.42", "Cu 1.48 2.03 2.62", "Cu -3.07 2.15 0.07"]}, "in_the_perfect_crystal": {"nearest_atoms": "12 Cu at 2.54–2.55 Å", "ang_off_its_site": 0.0, "host_atoms_that_moved_over_0.3_bonds": 0, "Lowdin_charge_e": -0.42, "moment_added_to_the_cell_muB": 0.0, "atoms": ["Rh 0.00 0.00 0.00", "Cu 0.00 0.00 -2.54", "Cu 0.00 0.00 2.54", "Cu -2.21 0.00 -1.27", "Cu 2.21 0.00 1.27", "Cu -0.74 2.08 -1.27", "Cu 0.74 -2.08 1.27", "Cu 0.74 -2.08 -1.27", "Cu 1.47 2.08 0.00", "Cu -1.47 -2.08 0.00", "Cu -0.74 2.08 1.27", "Cu 2.21 0.00 -1.27", "Cu -2.21 0.00 1.27", "Cu 1.45 2.06 -2.52", "Cu -1.45 -2.06 2.52", "Cu -1.45 -2.06 -2.52", "Cu 1.45 2.06 2.52", "Cu 2.91 -2.06 0.00", "Cu -2.91 2.06 0.00"]}}, "run_times": ["PBEsol relaxation of the host alone in the dipole's cell, with a search for lower electronic states, in our DFT code (630 atoms): 127 s on one H100.", "a search of a defect's sites and shapes, with the learned potential PET-MAD, 2 runs (243 to 630 atoms): 73 to 109 s each on 16 vCPUs (AMD EPYC).", "PBEsol relaxation of the defect in the dipole's cell, with a search for lower electronic states, in our DFT code, 4 runs (630 atoms): 121 to 127 s each on one H100.", "PBEsol single point of the host alone in the dipole's cell, on a finer mesh, in our DFT code (630 atoms): 132 s on one H100.", "PBEsol single point of the defect in the dipole's cell, on a finer mesh, in our DFT code, 2 runs (630 atoms): 266 s each on one H100.", "r²SCAN single point of the defect in the dipole's cell, with a search for lower electronic states, in our DFT code (630 atoms): 200 s on one H100.", "r²SCAN single point of the host alone in the dipole's cell, with a search for lower electronic states, in our DFT code (630 atoms): 168 s on one H200.", "RPBE single point of the defect in the dipole's cell, with a search for lower electronic states, in our DFT code (630 atoms): 118 s on one H100.", "RPBE single point of the host alone in the dipole's cell, with a search for lower electronic states, in our DFT code (630 atoms): 108 s on one H200.", "PBEsol relaxation of the host alone in the perfect supercell, with a search for lower electronic states, in our DFT code (243 atoms): 452 s on 16 vCPUs (AMD EPYC).", "PBEsol relaxation of the defect in the perfect supercell, with a search for lower electronic states, in our DFT code (243 atoms): 1,945 s on 16 vCPUs (Intel Xeon).", "PBEsol single point of the host alone in the perfect supercell, on a finer mesh, in our DFT code (243 atoms): 25 s on one H100.", "PBEsol single point of the defect in the perfect supercell, on a finer mesh, in our DFT code (243 atoms): 24 s on one H100.", "r²SCAN single point of the defect in the perfect supercell, with a search for lower electronic states, in our DFT code (243 atoms): 30 s on one H100.", "r²SCAN single point of the host alone in the perfect supercell, with a search for lower electronic states, in our DFT code (243 atoms): 711 s on 16 vCPUs (AMD EPYC).", "RPBE single point of the defect in the perfect supercell, with a search for lower electronic states, in our DFT code (243 atoms): 20 s on one H100.", "RPBE single point of the host alone in the perfect supercell, with a search for lower electronic states, in our DFT code (243 atoms): 420 s on 16 vCPUs (AMD EPYC)."]}